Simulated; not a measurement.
{"series": "Adsorption of H2S on H-ended Si, beyond DFT", "what_changes": "the face", "about": "These values are gathered from the members' own records, and the series may have further members that aren't given here. A pair of members is compared in the methods that have both. The methods disagree on it if two put it in opposite orders, each by more than any stated margin, and it's otherwise too close to tell if one is within that margin. Signs are counted likewise. A percentage is null where the mean size is within the margin. Agreement between methods doesn't show that they're right.", "quantities": [{"quantity": "adsorption energy, in eV", "methods_and_checks": ["Plane-wave PAW DFT, with one adsorbate in a periodic slab's cell. A learned potential proposed the poses, r²SCAN+rVV10 relaxed the best, and the other functionals took its lowest structure, which they relaxed again on metals and left as it was elsewhere, so another form may be lower in them. Each value is for the lowest structure found in which the adsorbate stays whole, counted from the clean slab and the free adsorbate, and is negative for binding. A member that reacted in every start, or in effect in its lowest structure, is missing. Reactions weren't searched for and no barrier was calculated, so a member with no remark on a lower product may be only metastable too. Members can also differ in their cell, as each one's coverage shows, and unlike surfaces in their slab's thickness and in how fully they're ended. The methods beyond DFT are single points on r²SCAN+rVV10's structures. The RPA takes the whole slab and PBEsol's orbitals, and rSE adds renormalised single excitations. A CCSD(T)-corrected value is RPA+rSE's on the slab, or failing that r²SCAN+rVV10's, plus CCSD(T)'s difference from it on a capped cluster."], "members": [{"member": "Si(100)-(2×1), with one H on each dimer atom", "note": "0.8 per nm²; no bond to the surface; in r²SCAN+rVV10 its class is unchecked against measurements; in CCSD(T) its class is unchecked against measurements", "CCSD(T)-corrected": -0.21, "RPA+rSE": -0.21, "RPA": -0.14, "r²SCAN+rVV10": -0.19, "rev-vdW-DF2": -0.19, "RPBE-D3": -0.18, "HSE06-D3": -0.27, "ωB97M-V": -0.25}, {"member": "Si(110), with one H on each top Si atom", "note": "0.8 per nm²; no bond to the surface; in r²SCAN+rVV10 its class is unchecked against measurements; in CCSD(T) its class is unchecked against measurements", "CCSD(T)-corrected": -0.15, "RPA+rSE": -0.15, "RPA": -0.11, "r²SCAN+rVV10": -0.15, "rev-vdW-DF2": -0.15, "RPBE-D3": -0.16, "HSE06-D3": -0.19, "ωB97M-V": -0.17}, {"member": "Si(111), with one H on each top Si atom", "note": "0.9 per nm²; no bond to the surface; in r²SCAN+rVV10 its class is unchecked against measurements; in CCSD(T) its class is unchecked against measurements", "CCSD(T)-corrected": -0.13, "RPA+rSE": -0.12, "RPA": -0.09, "r²SCAN+rVV10": -0.12, "rev-vdW-DF2": -0.13, "RPBE-D3": -0.14, "HSE06-D3": -0.18, "ωB97M-V": -0.14}], "agreement": {"margin": 0.05, "all methods": {"on_each_member's_sign": {"agree": 3, "disagree": 0}, "on_each_pair's_order": {"agree": 0, "disagree": 0, "too_close_to_tell": 3}}, "RPA+rSE against CCSD(T)-corrected": {"on_each_member's_sign": {"agree": 3, "disagree": 0}, "on_each_pair's_order": {"agree": 2, "disagree": 0, "too_close_to_tell": 1}, "mean_difference": 0.00333, "mean_absolute_difference_as_percent_of_the_mean_size": 2.0, "mean_absolute_difference_in_changes_between_members_as_percent_of_their_mean_size": 12.5}, "RPA against CCSD(T)-corrected": {"on_each_member's_sign": {"agree": 3, "disagree": 0}, "on_each_pair's_order": {"agree": 0, "disagree": 0, "too_close_to_tell": 3}, "mean_difference": 0.05, "mean_absolute_difference_as_percent_of_the_mean_size": 30.6, "mean_absolute_difference_in_changes_between_members_as_percent_of_their_mean_size": 37.5}, "r²SCAN+rVV10 against CCSD(T)-corrected": {"on_each_member's_sign": {"agree": 3, "disagree": 0}, "on_each_pair's_order": {"agree": 1, "disagree": 0, "too_close_to_tell": 2}, "mean_difference": 0.01, "mean_absolute_difference_as_percent_of_the_mean_size": 6.1, "mean_absolute_difference_in_changes_between_members_as_percent_of_their_mean_size": 25.0}, "rev-vdW-DF2 against CCSD(T)-corrected": {"on_each_member's_sign": {"agree": 3, "disagree": 0}, "on_each_pair's_order": {"agree": 1, "disagree": 0, "too_close_to_tell": 2}, "mean_difference": 0.00667, "mean_absolute_difference_as_percent_of_the_mean_size": 4.1, "mean_absolute_difference_in_changes_between_members_as_percent_of_their_mean_size": 25.0}, "RPBE-D3 against CCSD(T)-corrected": {"on_each_member's_sign": {"agree": 3, "disagree": 0}, "on_each_pair's_order": {"agree": 0, "disagree": 0, "too_close_to_tell": 3}, "mean_difference": 0.00333, "mean_absolute_difference_as_percent_of_the_mean_size": 10.2, "mean_absolute_difference_in_changes_between_members_as_percent_of_their_mean_size": 50.0}, "HSE06-D3 against CCSD(T)-corrected": {"on_each_member's_sign": {"agree": 3, "disagree": 0}, "on_each_pair's_order": {"agree": 2, "disagree": 0, "too_close_to_tell": 1}, "mean_difference": -0.05, "mean_absolute_difference_as_percent_of_the_mean_size": 30.6, "mean_absolute_difference_in_changes_between_members_as_percent_of_their_mean_size": 25.0}, "ωB97M-V against CCSD(T)-corrected": {"on_each_member's_sign": {"agree": 3, "disagree": 0}, "on_each_pair's_order": {"agree": 2, "disagree": 0, "too_close_to_tell": 1}, "mean_difference": -0.0233, "mean_absolute_difference_as_percent_of_the_mean_size": 14.3, "mean_absolute_difference_in_changes_between_members_as_percent_of_their_mean_size": 37.5}}}]}